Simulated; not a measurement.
{"property": "nucleation of a metal on a surface: a small cluster, flat against heaped", "metal": "Pt", "atoms": 4, "substrate": "monolayer WSe₂", "series": ["Pt clusters on monolayer WSe₂, by the number of atoms", "Clusters of 4 atoms on monolayer WSe₂, by the metal", "Clusters of 4 Pt atoms, by the substrate"], "slab": "It's one free-standing layer. Its cell has 48 atoms.", "method": "Plane-wave PAW DFT, with a dipole correction, a 2×2 k-mesh and 0.03 eV of Gaussian smearing, from which the energies are extrapolated to none. r²SCAN+rVV10 (cutoff 570 eV) chose the structures. PBEsol (420 eV) and rev-vdW-DF2 (420 eV) relaxed those again wherever they give a value, with no wider search. Each of these has its own lattice constant. HSE06+D3(BJ) (420 eV) gives single points on r²SCAN+rVV10's structures. In the DFT code each final energy had a search for lower electronic states with collinear spins, which doesn't try every magnetic order. There is no spin–orbit, zero-point or thermal term, and no vibrations were calculated. The free atom is in each method's lowest state, which needn't be the real atom's.", "search": "The learned potentials PET-MAD-S v1.6.0 and PET-OMat-S v1.0.0 (with D3) and a third one relaxed 470 random, grown and altered starts, and any that split or came within 4.3 Å of its periodic image was dropped. r²SCAN+rVV10 at 450 eV on a 1×1 k-mesh shifted off Γ began to relax 19 of their low structures, and went on with 3, of which 2 had the full settings. A potential also chose some of the relaxations' steps, but every structure here ends on DFT's own forces (at most 0.06 eV/Å, or 0.08 in the other relaxed methods).", "definitions": "A cluster is heaped if an atom sits on top of others, or stands over 1.2 Å above one and clearly further from the slab, so an upright one counts. Any other is called flat, and can be tilted, puckered or even three-dimensional. Either may be a saddle. One under which a bond of the slab has parted counts apart, as reacted. Reactions, alloying and defects weren't searched for. But for their difference, the energies are of the lower of flat and heaped, and a positive binding is a gain.", "known_errors": "This method missed our own marks against measurements. In r²SCAN+rVV10, dimers' binding on metals had a median error of 47% (0.09 eV; always guessing the measured median gives 34%), too strong in 6 of 14, with the right sign in 10 of 11 changes over 0.1 eV. Lone atoms' binding, nearly all on metals, had a median error of 26% (0.53 eV; always guessing the measured median gives 15%), too strong in 21 of 26, with the right sign in 48 of 62 changes over 0.1 eV. Whether the flat cluster of six is the lower gave the observed wetting in 50 of 59 pairs, and wrongly said 'wets' in 9 and 'does not wet' in 0, while guessing that metals alone are wetted gets 50. No nitride, silica or passivated face was among these. A search of twice the effort from another seed, on 25 random pairs of this sort, ended over 0.1 eV lower for 8 of 129 structures and as much higher for 1 (by at most 1.2 eV, or 11% of that one's binding against free atoms). It found 6 forms that the first hadn't, and missed 3. With a denser mesh (and a metal one layer thicker) or a wider sheet, the binding per atom of 12 clusters of four against free atoms moved by at most 0.09 eV (2%). Heaped less flat moved by at most 0.11 eV (10% of its mean size), but for one case whose new search missed the lowest heap, by 2.0 eV.", "doubts": ["Some of these results are doubtful; see the notes after them."], "energies_eV": {"heaped less flat, for the whole cluster (positive if flat is lower)": {"r²SCAN+rVV10": -1.59, "PBEsol": -1.46, "rev-vdW-DF2": -1.41, "HSE06+D3(BJ)": -1.53}, "binding per atom, against lone adatoms": {"r²SCAN+rVV10": 1.13, "PBEsol": 0.92, "rev-vdW-DF2": 1.06, "HSE06+D3(BJ)": 0.88}, "binding of the last atom, against a lone adatom": {"r²SCAN+rVV10": 2.12, "PBEsol": 1.93, "rev-vdW-DF2": 1.94}, "energy per atom over the bulk metal": {"r²SCAN+rVV10": 2.31, "PBEsol": 2.31, "rev-vdW-DF2": 2.17}, "binding per atom, against free atoms": {"r²SCAN+rVV10": 3.8, "PBEsol": 4.1, "rev-vdW-DF2": 3.73, "HSE06+D3(BJ)": 3.57}, "binding against two clusters, of 2 and 2 atoms": {"r²SCAN+rVV10": 3.62, "PBEsol": 3.17, "rev-vdW-DF2": 3.32, "HSE06+D3(BJ)": 2.97}}, "agreement_on_the_sign": {"heaped less flat, for the whole cluster (positive if flat is lower)": "all 4 methods agree", "binding per atom, against lone adatoms": "all 4 methods agree"}, "structures_in_r²SCAN+rVV10": {"surface_cell_ang": [[13.2, 0.0], [6.6, 11.43]], "flat": {"shape": "planar", "raised_atoms": 0, "distances_between_neighbours_ang": [2.55, 2.55, 2.59, 2.59, 2.65], "each_atom's_nearest_in_the_slab_ang": ["Se 2.36", "Se 2.39", "Se 2.34", "Se 2.38"], "heights_over_the_clean_slab's_highest_atom_but_H_ang": [2.28, 2.34, 2.22, 2.33], "largest_move_of_a_slab_atom_but_H_ang": 0.06, "bader_charge_e": -0.33, "atoms'_Hirshfeld_moments_muB": [0.5, 0.4, 0.3, 0.4], "moment_of_the_cell_muB": 2.0, "highest_filled_and_lowest_empty_level_on_the_mesh_from_the_vacuum_eV": [-5.05, -4.62], "binding_within_the_cluster_lifted_off_and_frozen_eV": 10.63, "binding_of_that_frozen_cluster_to_the_slab_eV": 2.99, "distance_to_its_periodic_image_ang": 9.6, "atoms_from_its_middle_ang": ["Pt 0.00 -2.19 -0.01", "Pt 1.32 -0.01 0.05", "Pt 0.00 2.21 -0.07", "Pt -1.32 -0.01 0.03"], "nearest_slab_atoms_ang": ["Se -0.03 2.97 -2.28", "Se -0.03 -2.84 -2.28", "Se -1.74 0.07 -2.31", "Se 1.68 0.07 -2.31"]}, "heaped": {"shape": "three-dimensional", "raised_atoms": 1, "distances_between_neighbours_ang": [2.54, 2.54, 2.54, 2.63, 2.63, 2.64], "each_atom's_nearest_in_the_slab_ang": ["Se 2.33", "Se 2.33", "Se 4.74", "Se 2.33"], "heights_over_the_clean_slab's_highest_atom_but_H_ang": [2.26, 2.26, 4.3, 2.26], "largest_move_of_a_slab_atom_but_H_ang": 0.05, "bader_charge_e": -0.28, "atoms'_Hirshfeld_moments_muB": [0.5, 0.6, 0.2, 0.5], "moment_of_the_cell_muB": 2.0, "highest_filled_and_lowest_empty_level_on_the_mesh_from_the_vacuum_eV": [-4.4, -4.04], "binding_within_the_cluster_lifted_off_and_frozen_eV": 10.99, "binding_of_that_frozen_cluster_to_the_slab_eV": 4.22, "distance_to_its_periodic_image_ang": 10.6, "atoms_from_its_middle_ang": ["Pt 1.32 0.76 -0.51", "Pt -1.31 0.76 -0.51", "Pt 0.00 0.00 1.53", "Pt 0.00 -1.52 -0.51"], "nearest_slab_atoms_ang": ["Se 1.68 0.97 -2.80", "Se 0.00 -1.95 -2.80", "Se -1.69 0.97 -2.80"]}}, "states_in_HSE06+D3(BJ)": {"flat": {"moment_of_the_cell_muB": 2.0, "highest_filled_and_lowest_empty_level_on_the_mesh_from_the_vacuum_eV": [-5.35, -4.21]}, "heaped": {"moment_of_the_cell_muB": 2.0, "highest_filled_and_lowest_empty_level_on_the_mesh_from_the_vacuum_eV": [-4.88, -3.61]}, "clean slab": {"band_edges_from_the_vacuum_on_a_3x3_mesh_through_Gamma_eV": [-5.48, -3.44]}, "D3's_part_of_heaped_less_flat_which_can_jump_with_coordination_eV": 0.31}, "lone_adatom": {"binding_against_the_free_atom_eV": {"r²SCAN+rVV10": 2.67, "PBEsol": 3.18, "rev-vdW-DF2": 2.67, "HSE06+D3(BJ)": 2.69}, "in_r²SCAN+rVV10": {"each_atom's_nearest_in_the_slab_ang": ["Se 2.39, Se 2.39, Se 2.39"], "heights_over_the_clean_slab's_highest_atom_but_H_ang": [1.21], "largest_move_of_a_slab_atom_but_H_ang": 0.21, "bader_charge_e": -0.17, "atoms'_Hirshfeld_moments_muB": [0.0], "moment_of_the_cell_muB": 0.0, "highest_filled_and_lowest_empty_level_on_the_mesh_from_the_vacuum_eV": [-5.28, -3.66]}}, "free_atom's_unpaired_electrons": {"r²SCAN+rVV10": 2.0, "PBEsol": 2.0, "rev-vdW-DF2": 2.0, "HSE06+D3(BJ)": 2.0}, "bulk_metal_cohesive_energy_eV": {"r²SCAN+rVV10": 6.11, "PBEsol": 6.41, "rev-vdW-DF2": 5.9}, "clean_slab_in_r²SCAN+rVV10": {"band_edges_from_the_vacuum_on_a_3x3_mesh_through_Gamma_eV": [-5.35, -3.64]}, "other_runs": "Those of the lone adatom, the clean slab and the other references are in this pair's record of two atoms, and each smaller cluster's in its own.", "notes_on_the_results": {"doubts": ["The program questioned the state or energy of the heaped cluster of 3 in rev-vdW-DF2 (uncompensated_moments), the free atom in PBEsol (fractionally_occupied_shell) and the free atom in rev-vdW-DF2 (fractionally_occupied_shell)."]}, "run_times": ["relaxations with a learned potential, and not DFT, 5 runs (52 atoms): 1 to 6 s each on one shared H100.", "search for a cluster's structures on the learned potential PET-MAD-S v1.6.0 (52 atoms): 273 s on 8 vCPUs (AMD EPYC).", "search for a cluster's structures on the learned potential PET-OMat-S v1.0.0 (52 atoms): 284 s on 8 vCPUs (AMD EPYC).", "r²SCAN+rVV10 points of a first look at a cluster, in the DFT code, 12 runs (52 atoms): 90 to 295 s each on 8 vCPUs (AMD EPYC).", "r²SCAN+rVV10 points of a first look at a cluster (first steps chosen on PET-MAD-S v1.6.0, corrected to them), in the DFT code (52 atoms): 117 s on 8 vCPUs (AMD EPYC).", "r²SCAN+rVV10 points of a first look at a cluster (first steps chosen on PET-OMat-S v1.0.0, corrected to them), in the DFT code, 6 runs (52 atoms): 154 to 259 s each on 8 vCPUs (AMD EPYC).", "r²SCAN+rVV10 points that relax a cluster (first steps chosen on PET-OMat-S v1.0.0, corrected to them), in the DFT code (52 atoms): 929 s on 8 vCPUs (Intel Xeon).", "r²SCAN+rVV10 points that relax a cluster (first steps chosen on PET-MAD-S v1.6.0, corrected to them), in the DFT code (52 atoms): 83 s on 8 vCPUs (AMD EPYC).", "r²SCAN+rVV10 points that relax a cluster, in the DFT code (52 atoms): 104 s on 8 vCPUs (AMD EPYC).", "r²SCAN+rVV10 points that relax a cluster, with the search for lower states (first steps chosen on PET-MAD-S v1.6.0, corrected to them), in the DFT code (52 atoms): 828 s on 16 vCPUs (AMD EPYC).", "r²SCAN+rVV10 points that relax a cluster, with the search for lower states, in the DFT code (52 atoms): 1,071 s on 16 vCPUs (AMD EPYC).", "PBEsol points that relax a cluster, with the search for lower states (first steps chosen on PET-MAD-S v1.6.0, corrected to them), in the DFT code (52 atoms): 437 s on 16 vCPUs (AMD EPYC).", "rev-vdW-DF2 points that relax a cluster, with the search for lower states (first steps chosen on PET-MAD-S v1.6.0, corrected to them), in the DFT code (52 atoms): 410 s on 16 vCPUs (AMD EPYC).", "HSE06+D3(BJ) single point of a cluster on its slab, with the search for lower states, in the DFT code, 2 runs (52 atoms): 75 s each on one H200.", "r²SCAN+rVV10 single points of a cluster lifted off its slab, with the search for lower states, in the DFT code, 2 runs (4 atoms): 294 to 599 s each on 8 vCPUs (AMD EPYC).", "PBEsol points that relax a cluster, with the search for lower states, in the DFT code (52 atoms): 332 s on 16 vCPUs (AMD EPYC).", "rev-vdW-DF2 points that relax a cluster, with the search for lower states, in the DFT code (52 atoms): 377 s on 16 vCPUs (AMD EPYC)."]}